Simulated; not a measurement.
{"film": "amorphous In–Ga oxide (In:Ga = 1:1)", "defect": "one added F", "series": "Added F atoms in amorphous In–Ga oxide (In:Ga = 1:1), from site to site", "method": "Plane-wave PAW DFT in our DFT code, at the one k-point (¼, ¼, ¼) and at the film's own fixed lattice. r²SCAN found the structures, with the middle of a smooth cutoff at 330 eV in the searches and then at 540 eV. HSE06, DD-PBE0 and HISS are single points at those structures, at 510 eV. DD-PBE0 has 1/ε∞ = 0.275 of exact exchange, by the film's calculated ε∞, and HISS is a double range-separated hybrid. An even number of electrons was relaxed without spin, and then tested for a lower magnetic state in r²SCAN, but not in the hybrids. \"HSE06, relaxed\" is no single point, but has each structure converged again in HSE06. At each charge DFT relaxed starting structures about the site. Where a first round of those gave a form of the wanted sort, with an even number of electrons, a learned potential proposed more. The lowest form of that sort was taken, which needn't be the lowest in the cell. Where hops were searched, it then settled, step by step, into any lower minimum that it reaches with its charge kept, either over less than 0.2 eV or, if that minimum is no hop away, by a way no higher than its lowest hop. The film wasn't annealed about it. Only the ion F⁻ was searched, between the film's atoms or in the place of an O that it pushes out. The first starts lay within about 3.5 Å of the chosen O, and were followed wherever they relaxed to. A hop moves the defect by over 1.5 Å, or changes which anions are bonded to each other. It keeps its charge all the way, and in r²SCAN has a barrier back of at least 0.15 eV. Ways on which the charge leaves for a band weren't aimed at, and don't count. A move of under 2.5 Å counts only if the ion both loses a metal and gains one. Changing places with an O was hardly searched. A hop may only cross the void that it's in, and leaving that can take several times as much, so the lowest doesn't show how mobile it is. A hop's barrier is r²SCAN's highest saddle over the start, with no zero-point energy or correction for images. Where it has several, those within 0.1 eV of that one were tested too, and some lower ones, as where its prefactor is large. Its rate adds the waiting time over any of them that lengthens the wait by a quarter or more in some method. An untested one may still be the slowest. A rate is along that one way, and counts no time in any minimum but the start. A hop's end may fall further. A single hop may be undone, so these aren't the activation energies of diffusion. Climbing-image nudged elastic bands (NEBs) ran towards the likeliest neighbouring minima. A saddle was sought at each hump, and any that converged was relaxed down both sides, until saddles, or NEBs with no hump, joined the two ends, or a few rounds had run. The lowest hops found are given, with each sort of end in turn. Rates are from harmonic transition-state theory with quantum modes and no thermal expansion, times Skodje and Truhlar's tunnelling factor for a parabolic barrier. A prefactor is one saddle's rate divided by exp(−barrier/kT), so it includes the zero-point energy, which the barrier leaves out. Every method's rate has r²SCAN's prefactor, in which any other mode within 15 cm⁻¹ of zero counts as 15. The modes are the whole cell's, at the lower cutoff. Structures and charges are r²SCAN's. A way that was still unjoined after a few rounds of NEBs was dropped, unless those put it under every joined hop, in which case more were run. In, Ga and Zn count as bonded to O, F or N within 2.65, 2.35 and 2.5 Å, and to Cl within 0.35 more. Two anions are bonded within 2.1 Å, or 2.3 with Cl. A metal's count of O leaves out an added O₂. Its bond to O is broken or made if it passes that length by 0.15 Å on both sides.", "film's_making": "The film is modelled by 8 cubic, periodic and stoichiometric cells of 180 atoms, with no surface and no hydrogen of their own. A learned potential cooled each from a melt, at 10 K/ps from 1,900 to 700 K, at no pressure. r²SCAN relaxed the cells to zero pressure, though a cube keeps a shear stress of about 1 GPa, and aged them: it put a vacancy (neutral, and +2) or a proton at each O, or a hydride beside each metal atom, relaxed, undid that and relaxed again, and kept any form that was over 0.04 eV lower with no O–O or metal–metal bond. A wider search can still find lower ones. A sputtered or ALD film isn't made so, and its structure may differ.", "known_errors": "At 14 sites of seven such defects in two compositions, r²SCAN's search was repeated with about twice the starts and paths. Two, of F and Cl in an O's place, found lower starts and hadn't ended. Of the others' 14 lowest barriers, eight stayed within 0.05 eV, and six fell, by 3 to 23%, so a lower hop is often missed. Converged again in cells four times as large, in r²SCAN at the lower cutoff, 13 barriers moved by 0.06 eV (root mean square; 4% of their mean), and one of them by about 20%. Another, which moves 26 atoms, didn't converge there. At the same structures, 94 r²SCAN barriers, none of them O₂'s, differed in VASP by 0.05 eV (root mean square; 4% of their mean), and the oxide ion's by 9%. Against the RPA at the same structures, 131 barriers of F, Cl, N₂ and the oxide ion differed by 8% in r²SCAN, 4% in HSE06, 5% in DD-PBE0 and 14% in HISS (root mean squares, over their mean of 1.3 eV). These defects' prefactors weren't tested, and nor was the harmonic approximation.", "lab_check": "We know of no measured barrier or rate that is surely this defect's, so these values are unchecked.", "cell": {"atoms": "In36 Ga36 O108", "side_Å": 13.31, "film's_density_g/cm³": 6.02}, "site": "cell 4, site 131, an O that was chosen at random, apart from its cell's others", "charges": [{"charge": "−1", "start": {"it_is": "a fluoride ion", "its_anions": [{"atom": "F", "its_metals_(and_how_many_O_each_has)": "In at 2.14 Å (5 O)", "Bader_charge_e": -0.82}]}, "search": "21 relaxations at neighbouring places, 20 NEBs and 17 saddles, some of which may be the same", "hops": [{"hop": "F moves to another place", "its_move_Å": 3.52, "its_metals": {"kept": "none", "lost": "In", "gained": "In2Ga"}, "saddles_on_the_way": 1, "film's_change": {"furthest_move": "F by 3.52 Å", "move_over_0.5_Å": "1 F and 3 O", "bonds_broken": "1 In–O", "bonds_made": "1 In–O"}, "saddle": {"its_unstable_mode_moves_most": "F", "its_anions": [{"atom": "F", "its_metals_(and_how_many_O_each_has)": "In at 2.12 Å (4 O), In at 2.47 Å (6 O)", "Bader_charge_e": -0.81}], "atoms_within_3.5_Å_of_the_moving_F_xyz": "F 0.00 0.00 0.00; In 0.02 -1.80 1.12; In -2.06 1.13 0.78; O 2.46 0.61 -0.54; O -2.54 -0.50 -0.52; O -1.48 -0.69 2.12; O -0.67 2.58 0.20; O 1.29 -2.46 -0.35; In 1.39 0.86 -2.29; Ga -1.80 -0.78 -2.15; O -0.59 0.43 -2.84; In 3.07 -1.31 -0.28; O -1.61 -3.01 0.56", "imaginary_wavenumber_cm⁻¹": 74}, "end": {"it_is": "a fluoride ion", "its_anions": [{"atom": "F", "its_metals_(and_how_many_O_each_has)": "Ga at 2.03 Å (4 O), In at 2.28 Å (4 O), In at 2.46 Å (5 O)", "Bader_charge_e": -0.81}]}, "end_over_the_start_eV": {"r²SCAN": 0.58, "HSE06": 0.68, "DD-PBE0": 0.7, "HISS": 0.84}, "barrier_eV": {"r²SCAN": 0.86, "HSE06": 0.87, "DD-PBE0": 0.88, "HISS": 0.89, "HSE06, relaxed": 0.87}, "barrier's_range_across_methods": {"eV": 0.03, "percent_of_their_mean": 4}, "zero-point_change_eV": 0.0, "rates": {"100 °C": {"prefactor_THz": 10.0, "log10_of_the_rate_per_second": {"r²SCAN": 1.4, "HSE06": 1.3, "DD-PBE0": 1.2, "HISS": 0.9, "HSE06, relaxed": 1.3}, "range_in_decades": 0.4}, "250 °C": {"prefactor_THz": 11.0, "log10_of_the_rate_per_second": {"r²SCAN": 4.7, "HSE06": 4.7, "DD-PBE0": 4.6, "HISS": 4.4, "HSE06, relaxed": 4.7}, "range_in_decades": 0.3}, "400 °C": {"prefactor_THz": 11.0, "log10_of_the_rate_per_second": {"r²SCAN": 6.6, "HSE06": 6.5, "DD-PBE0": 6.5, "HISS": 6.4, "HSE06, relaxed": 6.6}, "range_in_decades": 0.2}}, "notes": ["At the end, relaxing in HSE06 led to another structure, with a move of 0.6 Å, so that has no value."]}, {"hop": "F moves to another place", "its_move_Å": 4.0, "its_metals": {"kept": "none", "lost": "In", "gained": "InGa"}, "saddles_on_the_way": 2, "film's_change": {"furthest_move": "F by 4.00 Å", "move_over_0.5_Å": "1 F and 5 O", "bonds_broken": "3 In–O", "bonds_made": "1 In–O"}, "saddle": {"its_unstable_mode_moves_most": "F", "its_anions": [{"atom": "F", "its_metals_(and_how_many_O_each_has)": "Ga at 1.95 Å (5 O), In at 2.05 Å (4 O)", "Bader_charge_e": -0.8}], "atoms_within_3.5_Å_of_the_moving_F_xyz": "F 0.00 0.00 0.00; Ga 1.42 0.10 1.32; In -1.32 -0.47 -1.49; O 2.41 -0.43 -0.27; O -2.54 0.50 0.02; O -0.10 1.05 2.37; O 1.72 2.10 0.92; O 0.91 -1.36 2.42; O 0.13 -1.12 -2.71; In 2.01 -0.23 -2.27; In -2.16 1.33 1.90; O 1.23 1.64 -2.70", "imaginary_wavenumber_cm⁻¹": 82}, "end": {"it_is": "a fluoride ion", "its_anions": [{"atom": "F", "its_metals_(and_how_many_O_each_has)": "Ga at 1.98 Å (4 O), In at 2.12 Å (4 O)", "Bader_charge_e": -0.8}]}, "end_over_the_start_eV": {"r²SCAN": 1.03, "HSE06": 1.04, "DD-PBE0": 1.05, "HISS": 1.14, "HSE06, relaxed": 1.02}, "barrier_eV": {"r²SCAN": 1.57, "HSE06": 1.59, "DD-PBE0": 1.59, "HISS": 1.68, "HSE06, relaxed": 1.57}, "barrier's_range_across_methods": {"eV": 0.12, "percent_of_their_mean": 7}, "zero-point_change_eV": 0.01, "rates": {"100 °C": {"prefactor_THz": 2.6, "log10_of_the_rate_per_second": {"r²SCAN": -8.8, "HSE06": -9.0, "DD-PBE0": -9.1, "HISS": -10.3, "HSE06, relaxed": -8.7}, "range_in_decades": 1.6}, "250 °C": {"prefactor_THz": 2.8, "log10_of_the_rate_per_second": {"r²SCAN": -2.7, "HSE06": -2.8, "DD-PBE0": -2.9, "HISS": -3.7, "HSE06, relaxed": -2.6}, "range_in_decades": 1.1}, "400 °C": {"prefactor_THz": 2.9, "log10_of_the_rate_per_second": {"r²SCAN": 0.7, "HSE06": 0.6, "DD-PBE0": 0.5, "HISS": -0.1, "HSE06, relaxed": 0.7}, "range_in_decades": 0.9}}}], "barriers_of_the_other_hops_that_were_found,_in_r²SCAN_at_the_lower_cutoff_eV": [1.93, 1.95, 1.99, 2.19, 2.24]}], "note_on_the_runs": "A run of rough relaxations has up to four, with the time of all and the steps of the longest.", "run_times": ["rough r²SCAN relaxations of a search, in our DFT code, 6 runs (181 atoms): 505 to 787 s each on 4 vCPUs (AMD EPYC, Intel Xeon).", "rough r²SCAN bands, with their saddles and descents, in our DFT code, 20 runs (181 atoms): 767 to 6,520 s each on 4 vCPUs (AMD EPYC, AMD EPYC 9755, Intel Xeon).", "r²SCAN saddle search and single point, in our DFT code, 2 runs (181 atoms): 349 to 379 s each on 8 vCPUs (AMD EPYC, AMD EPYC 9755).", "single points in HSE06, DD-PBE0, HISS, with the search for lower states, in our DFT code, 4 runs (181 atoms): 43 to 53 s each on one H100.", "HSE06 saddle search and single point, in our DFT code, 2 runs (181 atoms): 34 to 37 s each on one H100.", "r²SCAN relaxation and single point, in our DFT code, 2 runs (181 atoms): 232 to 491 s each on 8 vCPUs (AMD EPYC, AMD EPYC 9755).", "HSE06 relaxation and single point, in our DFT code, 2 runs (181 atoms): 22 to 25 s each on one H100.", "the whole cell's rough r²SCAN force constants, by finite differences, in our DFT code, 3 runs (181 atoms): 237 to 253 s each on one H100."]}